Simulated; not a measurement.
{"formula": "Ca3P3N7", "space_group": "P2/c", "property": "Bader charges", "method": {"name": "r²SCAN, with Bader's analysis of the density", "program": "our DFT code", "known_error": "In our tests on over 100 crystals, our DFT code's and VASP's mean charges of an element differed by 0.01 e in the median, and by about 0.3 e at most, in perchlorates, where our DFT code's match a calculation with all the electrons."}, "notes": ["Sites are numbered by element in the order of the structure's list, and are given only where an element's atoms differ by 0.05 e or more.", "A Bader charge is not an oxidation state: in a salt it's usually smaller, and in an alloy it also counts how the atoms share the space.", "Our own script averages the atoms' charges, and gives any maximum of the density on a bond between two like atoms of a non-metal or metalloid to those atoms.", "The remaining notes are on the crystal's structure and ground state.", "The gap in r²SCAN is typically 20 to 30% too narrow, by our tests."], "values": {"mean_charges_e": {"Ca": 1.56, "P": 3.59, "N": -2.21}, "charges_of_unlike_sites_e": {"N1": -2.24, "N2": -2.16, "N3": -2.22, "N4": -2.23}, "mean_basin_volumes_Å3": {"Ca": 12.7, "P": 3.3, "N": 16.1}}, "structure": {"cell": {"a": 6.635, "b": 7.141, "c": 7.005, "beta": 104.67}, "sites": [["Ca", "2e", 0, 0.0276, 0.25], ["Ca", "4g", 0.2328, 0.4011, 0.935], ["P", "2f", 0.5, 0.1419, 0.25], ["P", "4g", 0.3197, 0.2102, 0.5754], ["N", "2f", 0.5, 0.6954, 0.25], ["N", "4g", 0.0969, 0.2886, 0.5728], ["N", "4g", 0.3192, 0.0196, 0.0976], ["N", "4g", 0.3791, 0.2805, 0.3684]], "relaxed_in": "r²SCAN", "starting_structure": "a guess, made by putting other elements into another crystal's structure, and relaxing or resizing it with learned potentials"}, "ground_state": {"method": "r²SCAN", "program": "our DFT code", "energy_above_hull_meV_per_atom": 16, "magnetic_order": "none"}, "run_times": {"this_property": ["Our DFT code, r²SCAN single point with Bader charges (26 atoms, 126 k-points): 24 s on 16 vCPUs (AMD EPYC)."]}}